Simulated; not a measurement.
{"film": "amorphous Sn–Zn oxide (Sn:Zn = 1:2)", "defect": "one H in an oxygen vacancy", "series": "Single H atoms in oxygen vacancies in amorphous Sn–Zn oxide (Sn:Zn = 1:2), from site to site", "method": "Plane-wave PAW DFT in our DFT code, at the one k-point (¼, ¼, ¼) and at the film's own fixed lattice. r²SCAN found the structures, with the middle of a smooth cutoff at 330 eV in the searches and then at 540 eV. HSE06, DD-PBE0 and HISS are single points at those structures, at 510 eV. DD-PBE0 has 1/ε∞ = 0.269 of exact exchange, by the film's calculated ε∞, and HISS is a double range-separated hybrid. An even number of electrons was relaxed without spin, and then tested for a lower magnetic state in r²SCAN, but in the hybrids only at saddles with a narrow gap. \"HSE06, relaxed\" is no single point, but has each structure converged again in HSE06. At each charge DFT relaxed starting structures about the site, and for a full shell that stayed there a learned potential proposed more. The lowest form at the site was taken, which needn't be the lowest in the cell. Where hops were searched, it then settled, step by step, into any lower minimum that it reaches with its electrons kept, either over less than 0.2 eV or, if that minimum is no hop away, by a way no higher than its lowest hop. Values are for the settled form unless they say otherwise. Only forms with the H on metal were searched, and a hydroxyl beside trapped electrons may lie lower, as one did by 1.1 eV in r²SCAN in a cell of amorphous SnO₂. Further electrons count as the defect's if a metal within 4.2 Å of the H has a good share of them, so their trap may be a new bond beside it. Some starts at −1 moved metals, an O or the H by 1 to 3 Å to make room for one, and how fast such a form arises is unknown. The learned potential followed up only the first round of those starts, and only where that gave a new or lower form. A hop moves an O or H by over 1.5 Å to another site, or changes what an H is bonded to. It keeps any trapped electrons at every minimum and saddle on its way, and in r²SCAN has a barrier back of at least 0.15 eV. Its barrier is r²SCAN's highest saddle over the start, with no zero-point energy or correction for images. Where it has several, those within 0.1 eV of that one were tested too, and some lower ones, as where its prefactor is large. Its rate adds the waiting time over any of them that lengthens the wait by a quarter or more in some method. An untested one may still be the slowest. A rate is along that one way, and counts no time in any minimum but the start. A hop's end may fall further. A single hop may be undone, so these aren't the activation energies of diffusion. Climbing-image nudged elastic bands (NEBs) ran towards the likeliest neighbouring minima. A saddle was sought at each hump, and any that converged was relaxed down both sides, until saddles, or NEBs with no hump, joined the two ends, or a few rounds had run. The lowest hops found are given, with each sort of end in turn. Rates are from harmonic transition-state theory with quantum modes and no thermal expansion, times Skodje and Truhlar's tunnelling factor for a parabolic barrier. A prefactor is one saddle's rate divided by exp(−barrier/kT), so it includes the zero-point energy, which the barrier leaves out. Every method's rate has r²SCAN's prefactor, in which any other mode within 15 cm⁻¹ of zero counts as 15. The modes are the whole cell's, at the lower cutoff. Structures and charges are r²SCAN's. A metal counts as bonded to O and to H within 2.6 and 2.35 Å for Sn and 2.5 and 2.25 Å for Zn. A bond to O is broken or made if it passes that by 0.15 Å on both sides. Coordinates are in Å from the O, the vacant site, the H or the middle of two H.", "film's_making": "The film is modelled by 6 cubic and periodic cells of 154 atoms, with no surface and no hydrogen of their own. They're fully oxidised (Sn at +4, Zn at +2), so no cation dopes them, and they have no carriers. A learned potential cooled each from a melt, at 30 K/ps from 1,900 to 700 K, at no pressure. Its cations began mixed at random, and cells so small can't show whether they would separate. 1 more of this film's cells was dropped for beginning to crystallise. r²SCAN relaxed the cells to zero pressure, though a cube keeps a shear stress, mostly of 1 to 2 GPa, and aged them: it put a vacancy (neutral, and +2) or a proton at each O, or a hydride beside each metal atom, relaxed, undid that and relaxed again, and kept forms that were over 0.04 eV lower with no O–O or metal–metal bond. A wider search can still find lower ones. A sputtered or ALD film isn't made so, and its structure may differ.", "known_errors": "A random sample of defects was repeated, across some tens of amorphous oxides of In or Sn with various other cations. At the same structures, 55 r²SCAN barriers differed in VASP by 0.04 eV (root mean square; 5% of their mean). Against the RPA at the same structures, 227 barriers differed by 14% of their mean in r²SCAN, 8% in HSE06, 7% in DD-PBE0 and 18% in HISS (root mean squares). On average r²SCAN's were 7% lower, and HISS's 7% higher. The following tests are of the same methods in amorphous In–Ga–Zn oxides, and not in this film. At 34 sites r²SCAN's search was repeated with twice the effort and another seed. Of their 50 lowest barriers, 37 stayed within 0.05 eV. The rest moved by a median of 24%, and three several-fold, mostly as the defect began in another form. At the full cutoff and with opposite finite differences, 12 hops' r²SCAN prefactors moved by 0.08 of a decade (root mean square; 20%), but the harmonic approximation itself wasn't tested. Converged again in cells eight times as large, in r²SCAN at the lower cutoff, 61 barriers moved by 0.10 eV (root mean square; 12% of their mean), and most where the defect rearranges the film widely. Nine more had saddles whose filled level lay over r²SCAN's conduction edge or within 0.3 eV of it, and at least four of those ionised. Even with their electrons kept at the defect, the nine fell by 25% on average (17% in HSE06 at those structures), and two by over 75%.", "lab_check": "Nothing that this method gives for defects in this film has been checked against measurements. Against six measured amorphous oxides with Sn or Mg, HSE06's gaps were on average 31% too narrow, and HISS's and DD-PBE0's 12 and 15% off (root mean squares). What follows is of the same method in oxides of In, Ga and Zn alone. We found no measured barrier or rate that is known to be this defect's, so these values are unchecked. Models of films' anneals and transistors' drift that were built on like calculations have missed their tests against measurements.", "cell": {"atoms": "Sn22 Zn44 O88", "side_Å": 12.42, "film's_density_g/cm³": 5.98}, "site": "cell 6, site 121 (SnZn3), an O that was chosen at random, apart from its cell's others", "charges": [{"charge": "+1", "start": {"vacant_O_site_in_the_perfect_film": {"its_metals_(and_how_many_O_each_has)": "Zn at 1.90 Å (4 O), Sn at 1.98 Å (6 O), Zn at 2.02 Å (4 O), Zn at 2.35 Å (5 O)", "Bader_charge_e": -1.28, "electron's_potential_energy_over_the_mean_at_O_eV": -0.12}, "hydrogen_is": "H on metal", "hydrogen": [{"nearest_O_Å": 2.518, "its_metals": "Sn at 1.81 Å (5 O), Zn at 1.84 Å (3 O)", "Bader_charge_e": -0.43}]}, "search": "62 relaxations at neighbouring places, 36 NEBs and 41 saddles", "hops": [{"hop": "from H on metal to a hydroxyl", "saddles_on_the_way": 1, "H_moves_Å": [1.85], "film's_change": {"furthest_move": "Sn by 0.39 Å"}, "saddle": {"its_unstable_mode_moves_most": "H", "hydrogen": [{"nearest_O_Å": 1.449, "next_O_Å": 2.4, "between_those_O_Å": 2.79, "nearest_O's_metals": "Zn at 1.96 Å (4 O), Zn at 2.10 Å (4 O), Sn at 2.18 Å (6 O)", "its_metals": "Sn at 1.97 Å (5 O), Zn at 2.16 Å (3 O)", "Bader_charge_e": -0.02}], "atoms_within_3.5_Å_of_the_moving_H_xyz": "H 0.00 0.00 0.00; O -1.18 -0.77 0.35; Sn 0.77 1.80 0.23; Zn 1.49 -1.43 -0.63; Zn -1.46 -0.99 -1.58; O 0.06 0.88 2.24; O -1.46 2.19 0.13; O 0.44 -1.38 -2.27; Sn -1.96 0.75 1.70; Zn -0.62 -2.67 1.04; O 1.05 -3.08 0.18; O 2.67 1.93 0.80; Zn 1.13 0.12 -3.26; O -2.64 0.41 -2.23; O 0.88 3.06 -1.41", "imaginary_wavenumber_cm⁻¹": 1198}, "end": {"hydrogen_is": "a hydroxyl", "hydrogen": [{"nearest_O_Å": 0.979, "next_O_Å": 2.26, "between_those_O_Å": 2.83, "nearest_O's_metals": "Zn at 2.04 Å (4 O), Zn at 2.22 Å (4 O), Sn at 2.30 Å (6 O)", "Bader_charge_e": 0.52}], "trapped_electrons": {"of_the_highest_filled_level": "Sn with 5 O has 22% (and gains 0.96 e), Zn with 3 O has 8% (and gains 0.16 e)", "closest_of_those_metals": "Sn–Zn at 3.09 Å, against 3.49 in the perfect film"}}, "end_over_the_start_eV": {"r²SCAN": 0.27, "HSE06": 0.16, "DD-PBE0": 0.17, "HISS": 0.3, "HSE06, relaxed": 0.16}, "barrier_eV": {"HSE06": 1.07, "DD-PBE0": 1.1, "HISS": 1.26, "HSE06, relaxed": 1.07}, "barrier's_range_across_methods": {"eV": 0.2, "percent_of_their_mean": 18}, "zero-point_change_eV": -0.06, "rates": {"100 °C": {"prefactor_THz": 210.0, "log10_of_the_rate_per_second": {"r²SCAN": 0.0, "HSE06": -0.2, "DD-PBE0": -0.5, "HISS": -2.7, "HSE06, relaxed": -0.1}, "range_in_decades": 2.7, "H's_rate_over_D's": 3.2}, "250 °C": {"prefactor_THz": 87.0, "log10_of_the_rate_per_second": {"r²SCAN": 3.7, "HSE06": 3.6, "DD-PBE0": 3.3, "HISS": 1.8, "HSE06, relaxed": 3.6}, "range_in_decades": 1.9, "H's_rate_over_D's": 2.0}, "400 °C": {"prefactor_THz": 62.0, "log10_of_the_rate_per_second": {"r²SCAN": 5.8, "HSE06": 5.8, "DD-PBE0": 5.6, "HISS": 4.3, "HSE06, relaxed": 5.8}, "range_in_decades": 1.5, "H's_rate_over_D's": 1.7}}}, {"hop": "from H on metal to a hydroxyl", "saddles_on_the_way": 1, "H_moves_Å": [2.69], "film's_change": {"furthest_move": "Zn by 0.42 Å", "bonds_made": "1 Sn–O and 1 Zn–O"}, "saddle": {"its_unstable_mode_moves_most": "H", "hydrogen": [{"nearest_O_Å": 1.464, "its_metals": "Sn at 2.08 Å (5 O), Zn at 2.20 Å (3 O)", "Bader_charge_e": 0.0}], "atoms_within_3.5_Å_of_the_moving_H_xyz": "H 0.00 0.00 0.00; O 0.86 -0.09 -1.18; Sn -0.96 1.08 1.50; Zn -0.36 -2.03 0.76; Zn -0.85 -0.71 -2.00; Zn 2.26 -1.27 -0.30; O -0.95 2.43 -0.09; O 0.91 1.27 2.17; O -1.47 -2.14 -0.90; O 1.45 -2.12 1.56; Zn 2.27 1.91 0.78; O 3.01 0.15 0.69; O -2.19 0.52 -2.67", "imaginary_wavenumber_cm⁻¹": 1313}, "end": {"hydrogen_is": "a hydroxyl", "hydrogen": [{"nearest_O_Å": 0.972, "next_O_Å": 2.27, "between_those_O_Å": 3.1, "nearest_O's_metals": "Zn at 2.06 Å (4 O), Sn at 2.17 Å (6 O), Zn at 2.17 Å (4 O)", "Bader_charge_e": 0.58}], "trapped_electrons": {"of_the_highest_filled_level": "Sn with 5 O has 21% (and gains 0.88 e), Zn with 3 O has 14% (and gains 0.23 e)", "closest_of_those_metals": "Sn–Zn at 2.82 Å, against 3.49 in the perfect film"}}, "end_over_the_start_eV": {"r²SCAN": -0.17, "HSE06": -0.24, "DD-PBE0": -0.22, "HISS": -0.07, "HSE06, relaxed": -0.23}, "barrier_eV": {"HSE06": 1.45, "DD-PBE0": 1.5, "HISS": 1.78, "HSE06, relaxed": 1.46}, "barrier's_range_across_methods": {"eV": 0.42, "percent_of_their_mean": 28}, "zero-point_change_eV": -0.13, "rates": {"100 °C": {"prefactor_THz": 17000.0, "log10_of_the_rate_per_second": {"r²SCAN": -2.1, "HSE06": -3.4, "DD-PBE0": -4.0, "HISS": -7.8, "HSE06, relaxed": -3.5}, "range_in_decades": 5.7, "H's_rate_over_D's": 4.4}, "250 °C": {"prefactor_THz": 4000.0, "log10_of_the_rate_per_second": {"r²SCAN": 2.5, "DD-PBE0": 1.2, "HISS": -1.5}, "range_in_decades": 4.1, "H's_rate_over_D's": 2.3}, "400 °C": {"prefactor_THz": 2400.0, "log10_of_the_rate_per_second": {"r²SCAN": 5.2, "HSE06": 4.5, "DD-PBE0": 4.2, "HISS": 2.1, "HSE06, relaxed": 4.5}, "range_in_decades": 3.2, "H's_rate_over_D's": 1.8}}, "notes": ["Its prefactor is unusually large, as the modes are much softer at the saddle. The harmonic rate may be too high."]}, {"hop": "H moves among the metals", "saddles_on_the_way": 3, "H_moves_Å": [4.29], "film's_change": {"furthest_move": "Zn by 0.97 Å", "move_over_0.5_Å": "1 Zn", "bonds_broken": "1 Zn–O", "bonds_made": "1 Zn–O"}, "saddle": {"its_unstable_mode_moves_most": "H", "hydrogen": [{"nearest_O_Å": 2.456, "Bader_charge_e": -0.38}], "atoms_within_3.5_Å_of_the_moving_H_xyz": "H 0.00 0.00 0.00; Zn -0.97 0.32 1.22; Zn 0.01 -1.93 -1.02; Zn 1.15 1.81 0.63; O -1.09 -0.66 -2.10; O 2.44 0.47 0.31; O 0.52 0.80 2.57; O -2.58 1.05 0.06; Zn -1.35 -2.30 1.53; O 1.99 -1.63 -1.71; O 0.01 3.13 -0.36; Zn -1.73 2.49 -0.93; O -1.86 -0.72 2.47; O -2.41 -2.13 -0.20; Sn -3.03 -0.55 -1.28; Sn 3.04 0.20 -1.56; O 0.49 -2.41 2.42; O 0.13 -3.46 0.22", "imaginary_wavenumber_cm⁻¹": 263}, "end": {"hydrogen_is": "H on metal", "hydrogen": [{"nearest_O_Å": 2.613, "its_metals": "Zn at 1.70 Å (3 O), Zn at 1.73 Å (4 O)", "Bader_charge_e": -0.43}]}, "end_over_the_start_eV": {"r²SCAN": 1.33, "HSE06": 1.37, "DD-PBE0": 1.37, "HISS": 1.42, "HSE06, relaxed": 1.36}, "barrier's_range_across_methods": {"eV": 0.08, "percent_of_their_mean": 5}, "zero-point_change_eV": 0.0, "rates": {"100 °C": {"prefactor_THz": 43.0, "log10_of_the_rate_per_second": {"r²SCAN": -7.2, "HSE06": -8.0, "DD-PBE0": -8.0, "HISS": -8.3, "HSE06, relaxed": -7.8}, "range_in_decades": 1.0, "H's_rate_over_D's": 1.3}, "250 °C": {"prefactor_THz": 47.0, "log10_of_the_rate_per_second": {"r²SCAN": -1.2, "HSE06": -1.7, "DD-PBE0": -1.8, "HISS": -1.9}, "range_in_decades": 0.7, "H's_rate_over_D's": 1.3}, "400 °C": {"prefactor_THz": 50.0, "log10_of_the_rate_per_second": {"r²SCAN": 2.1, "HSE06": 1.7, "DD-PBE0": 1.7, "HSE06, relaxed": 1.8}, "range_in_decades": 0.6, "H's_rate_over_D's": 1.3}}}]}], "note_on_the_runs": "A run of rough relaxations has up to four, with the time of all and the steps of the longest.", "run_times": ["rough r²SCAN relaxations of a search, in our DFT code, 25 runs (154 atoms): 456 to 1,656 s each on 4 vCPUs (AMD EPYC, Intel Xeon).", "rough r²SCAN bands, with their saddles and descents, in our DFT code, 36 runs (154 atoms): 236 to 7,270 s each on 4 vCPUs (AMD EPYC, Intel Xeon).", "r²SCAN saddle search and single point, in our DFT code, 3 runs (154 atoms): 378 to 575 s each on 8 vCPUs (Intel Xeon).", "single points in HSE06, DD-PBE0, HISS, with the search for lower states, in our DFT code, 6 runs (154 atoms): 38 to 60 s each on one H100.", "HSE06 saddle search and single point, in our DFT code, 3 runs (154 atoms): 28 to 32 s each on one H100.", "r²SCAN relaxation and single point, in our DFT code, 3 runs (154 atoms): 489 to 632 s each on 8 vCPUs (Intel Xeon).", "HSE06 relaxation and single point, in our DFT code, 3 runs (154 atoms): 22 to 24 s each on one H100.", "the whole cell's rough r²SCAN force constants, by finite differences, in our DFT code, 4 runs (154 atoms): 136 to 157 s each on one H100."]}